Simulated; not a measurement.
{"series": "Single impacts of H on a rearranged form of amorphous Si₃N₄ with F and NH, along the normal, aimed at point 1 of an evenly scattered sequence", "what_changes": "the impact's energy", "about": "These values are gathered from the members' own records, and the series may have further members that aren't given here. A pair of members is compared in the methods that have both. The methods disagree on it if two put it in opposite orders, each by more than any stated margin, and it's otherwise too close to tell if one is within that margin. Signs are counted likewise. A percentage is null where the mean size is within the margin. Agreement between methods doesn't show that they're right.", "quantities": [{"quantity": "the projectile's greatest depth beneath the host's highest atom, in Å", "methods_and_checks": ["Each value is from one trajectory of a neutral atom into a slab at rest, by Born–Oppenheimer dynamics in VASP in the functional that is named. It hasn't been checked against measurements."], "members": [{"member": "5 eV", "note": "Its own record lists a doubt.", "r²SCAN": 0.45}, {"member": "25 eV", "note": "Its own record lists a doubt.", "r²SCAN": 5.07}]}, {"quantity": "the greatest kinetic energy of any of the slab's atoms, in eV", "methods_and_checks": ["Each value is from one trajectory of a neutral atom into a slab at rest, by Born–Oppenheimer dynamics in VASP in the functional that is named. It hasn't been checked against measurements."], "members": [{"member": "5 eV", "note": "Its own record lists a doubt.", "r²SCAN": 0.1}, {"member": "25 eV", "note": "Its own record lists a doubt.", "r²SCAN": 1.2}]}, {"quantity": "the potential energy at the step with the greatest force on the projectile, in eV", "methods_and_checks": ["Single points in VASP on structures from one r²SCAN trajectory for each member, counted from the slab at rest and the projectile far away. All the methods share those structures, and what an impact leaves is partly chance, so their agreement doesn't make a jump between members a trend. No such energy has been checked against a measurement."], "members": [{"member": "5 eV", "note": "Its own record lists a doubt.", "r²SCAN": 3.31, "r²SCAN+rVV10": 3.28, "PBEsol": 3.08, "RPBE": 3.46}, {"member": "25 eV", "note": "Its own record lists a doubt.", "r²SCAN": 15.58, "r²SCAN+rVV10": 15.56, "PBEsol": 15.38, "RPBE": 15.76}], "agreement": {"margin": 0.2, "all methods": {"on_each_member's_sign": {"agree": 2, "disagree": 0}, "on_each_pair's_order": {"agree": 1, "disagree": 0}}, "r²SCAN+rVV10 against r²SCAN": {"on_each_member's_sign": {"agree": 2, "disagree": 0}, "on_each_pair's_order": {"agree": 1, "disagree": 0}, "mean_difference": -0.025, "mean_absolute_difference_as_percent_of_the_mean_size": 0.3, "mean_absolute_difference_in_changes_between_members_as_percent_of_their_mean_size": 0.1}, "PBEsol against r²SCAN": {"on_each_member's_sign": {"agree": 2, "disagree": 0}, "on_each_pair's_order": {"agree": 1, "disagree": 0}, "mean_difference": -0.215, "mean_absolute_difference_as_percent_of_the_mean_size": 2.3, "mean_absolute_difference_in_changes_between_members_as_percent_of_their_mean_size": 0.2}, "RPBE against r²SCAN": {"on_each_member's_sign": {"agree": 2, "disagree": 0}, "on_each_pair's_order": {"agree": 1, "disagree": 0}, "mean_difference": 0.165, "mean_absolute_difference_as_percent_of_the_mean_size": 1.7, "mean_absolute_difference_in_changes_between_members_as_percent_of_their_mean_size": 0.2}}}]}